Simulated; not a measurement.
{"formula": "Pa2AsN2", "space_group": "P-3m1", "property": "magnetic ground state among collinear orders", "method": {"name": "r²SCAN", "program": "dft", "known_error": "On compounds of Ce, Yb and the actinides in our tests, it told rightly whether a magnet has a net moment or is an antiferromagnet in 29 of 41, and gave moments to 30 of 43 that have no magnetic order. Its competing phases and elements may have used any of our builds. Put on one zero, their energies agreed within 0.13 meV per atom in nine of ten, but about one magnetic run in fifty ended in another state."}, "notes": ["The moments are spins alone, and a site's is that within a sphere whose radius is about 0.4 of its atom's shortest bond.", "The values with spin–orbit coupling rest on a further run, with no atom moved and the spins started along c. All the others leave it out.", "The polarisation is averaged over about 0.1 eV.", "Few compounds of Pa have been made, so a missing competing phase is likelier than usual."], "caution": "Some of these results are doubtful; see the notes after them.", "structure": {"cell": {"a": 3.894, "c": 6.811}, "sites": [["Pa", "2d", "1/3", "2/3", 0.2888], ["As", "1a", 0, 0, 0], ["N", "2d", "1/3", "2/3", 0.6223]], "relaxed_in": "r²SCAN", "starting_structure": "a guess, made by putting other elements into another crystal's structure, and relaxing or resizing it with learned potentials"}, "values": {"magnetic_order": "ferromagnetic", "kind_of_order_is_decided_in_this_method": false, "net_moment_μB_per_formula_unit": 0.93, "magnetisation_T": 0.12, "site_moments_μB": {"Pa": 0.26}, "spin_polarisation_at_fermi_level_percent": 48, "with_spin_orbit": {"sizes_of_spin_moments_μB": {"Pa": 0.23}, "net_spin_moment_μB_per_formula_unit": 0.84}, "without_it_on_the_same_k_points": {"sizes_of_spin_moments_μB": {"Pa": 0.26}, "net_spin_moment_μB_per_formula_unit": 0.92}, "list_of_orders": [{"order": "parallel spins", "energy_meV_per_magnetic_atom": 0}, {"order": "spins opposed in all of the Pa–Pa pairs at 3.65 Å, none at 4.53 Å and all at 5.34 Å", "energy_meV_per_magnetic_atom": 4.1}, {"order": "spins opposed in all of the Pa–Pa pairs at 3.65 Å, none at 4.53 Å and 2/3 at 5.34 Å (0.2 μB on only half of the Pa)", "energy_meV_per_magnetic_atom": 9.4}, {"order": "spins opposed in none of the Pa–Pa pairs at 3.65 Å, all at 4.53 Å and none at 5.34 Å", "energy_meV_per_magnetic_atom": 11.6}]}, "ground_state": {"method": "r²SCAN", "program": "dft", "energy_above_hull_meV_per_atom": 0}, "notes_on_the_results": {"notes": ["By their coarse meshes of k-points, the list's energies can be several meV off.", "The magnetic order is undecided, since the lowest states are too close to rank with confidence. One of them has opposed spins and no net moment, and the values are for another. DFT often gives a metal weak moments that the real one lacks, so this one's may not be real.", "This is the lowest state found from ten collinear starts. The list's distances and energies, per Pa, are from rougher runs with fewer k-points, on the structure relaxed from parallel spins. With the two compared states relaxed and with the full k-points, the best other state lies 3.5 meV per Pa higher. The list leaves out the state without moments, which lies at +17.6.", "It isn't a half-metal: the minority spin has a gap of 1.04 eV, but the Fermi level lies 0.20 eV above it. DFT can miss strong correlation in the 5f bands of protactinium, so the real states at the Fermi level may be quite different.", "Spin–orbit coupling takes the ground state's density of states at the Fermi level from 0.36 to 0.46 per eV per atom."]}}